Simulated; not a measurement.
{"property": "how strain changes a point defect's energies", "host": "wurtzite AlN", "formula": "AlN", "defect": "S on a site of N paired with Ti on a site of Al", "symbol": "S_N–Ti_Al", "method": "Plane-wave PAW DFT, in a supercell of 300 sites with one k-point at Γ, Gaussian smearing of 0.01 eV and no symmetry, at 0 K and without vibrations, dispersion or spin–orbit coupling. Each charge starts from its own lowest site, structure and spin, which a search of many sites, rebonded shapes and random moves had found in r²SCAN and HSE06, without strain and with an older build. HSE06 relaxed the atoms to 0.005 eV/Å without strain, and to 0.01 at each strain of the series. DD-r²SCAN and r²SCAN each moved the atoms again, without strain. Each method has its own lattice and elastic constants, and its cutoff's middle is 510 eV in HSE06, 570 eV in DD-r²SCAN and 570 eV in r²SCAN. DD-r²SCAN is a dielectric-dependent global hybrid on r²SCAN, whose 23.6% of exact exchange is the inverse of r²SCAN's optical permittivity. G₀W₀ gives only the slope of the host's gap, on r²SCAN's orbitals and lattice and among 6×6×2 k-points, and warned that its gap or screening isn't converged. Each relaxed cell was searched for lower electronic states, with an open shell's net spin held. A strained one starts from the unstrained structure and magnetic order, so another form may come lower under strain. Dipoles come from the stress less the perfect supercell's, averaged over the defect's own symmetry. Charged formation energies have Kumagai and Oba's correction, with r²SCAN's static permittivity and its slope in the strain. Their dipoles take the band edge's own slope, in place of the program's estimated offset.", "known_error": "Against measurements, and as a share of their mean size, HSE06 missed the volumes of 12 dopants in Si, Ge, GaAs and diamond by 20% on average, the pressure shifts of 16 levels in Si, Ge, GaAs and InP by 19%, and the traceless dipoles of 6 defects in Si and diamond by 26%, with every clear sign right. Most of those levels' shifts are largely the band's own. No other host was checked, and so no oxide or nitride.", "definitions": "Strain and stress are positive in tension. The conventional cell's a lies along x and its b in the plane of x and y, and tensors are listed as xx, yy, zz, yz, xz and xy. The elastic dipole is minus the formation energy's slope in the strain, with the atoms' chemical potentials fixed. The relaxation volume is that energy's slope in the pressure, where 1 Å³ is 6.24 meV/GPa. It's the crystal's change of volume at a fixed number of sites. An atom's listed neighbours are only its nearest, and may leave out bonds that are over about a tenth longer. A charged defect's values depend on where its electrons go, and have the Fermi level tied to the valence band's top unless they name the conduction band. Where a strain splits either edge, dipoles and slopes take its mean, while the series takes the highest valence state and the lowest conduction one. Under biaxial strain the crystal is a film on the named plane with a free face, and under uniaxial stress a bar along the named direction with free sides, both by linear elasticity. Planes or directions that are alike in HSE06 are listed apart where another method tells them apart. They may be alike only by chance. Otherwise that method's state has less symmetry, or a slight distortion was averaged away in HSE06, and then which of them is singled out is arbitrary. Slopes are for the printed orientation under each equivalent plane or direction. The series takes at each sign the one that lowers the energy most, as if the defect could turn. Each charge is oriented and turned by itself, so the difference of two charges' printed slopes needn't be a level's. The values hold only for the printed form and its copies under the host's symmetry. Any form on an unlike site or along an unlike bond (basal instead of along c, or the reverse) wasn't strained, though it can lie close in energy and have slopes of the other sign.", "notes": ["At the charge +2: In the search this pair lay above its separated parts at every Fermi level, so it isn't bound, and would last only while they can't move."], "host_crystal": {"space_group": "P6_3mc", "a_b_c_Å": {"HSE06": [3.105, 3.105, 4.968], "DD-r²SCAN": [3.094, 3.094, 4.951], "r²SCAN": [3.107, 3.107, 4.979]}, "volume_per_atom_Å3": {"HSE06": 10.37, "DD-r²SCAN": 10.26, "r²SCAN": 10.41}, "bulk_modulus_GPa": {"HSE06": 212, "DD-r²SCAN": 220, "r²SCAN": 210}, "elastic_constants_in_HSE06_GPa": {"C11": 406, "C12": 140, "C13": 110, "C33": 381, "C44": 123, "C66": 133}, "band_gap_eV": {"HSE06": 5.62, "DD-r²SCAN": 6.79, "r²SCAN": 4.91}, "gap_under_pressure_meV_per_GPa": {"HSE06": 43.7, "DD-r²SCAN": 43.8, "r²SCAN": 42.1, "G₀W₀": 47.5}, "dipole_to_add_per_unit_charge_for_the_conduction_band_in_HSE06_eV": [12.2, 12.2, 4.4, 0.0, 0.0, 0.0]}, "states": [{"charge": 2, "net_spin_μB": 0, "structure_in_HSE06": {"point_group_within_0.1_Å": "3m", "in_words": "One Ti has 3 N at 1.89 Å, 1 N at 2.28 Å and 1 S at 2.38 Å, and lies 0.62 Å from a site of Al, which in the perfect crystal has 4 neighbours at a mean 1.89 Å. One S has 3 Al at 2.23 Å and 1 Ti at 2.38 Å, and lies 0.15 Å from a site of N, which in the perfect crystal has 4 neighbours at a mean 1.89 Å.", "nearest_atoms_Å": ["Ti 0.00 0.00 -1.19", "S 0.00 0.00 1.19", "N 1.63 -0.94 -1.22", "N 0.00 1.89 -1.22", "N -1.63 -0.94 -1.22", "Al 1.79 -1.03 2.02", "Al 0.00 2.07 2.02", "Al -1.79 -1.03 2.02", "N 0.00 0.00 -3.46"]}, "Bader_charges_and_volumes_in_HSE06": "Ti +2.08 e and 7.6 Å³; S -1.57 e and 22.6 Å³; the perfect host's Al +2.48 e and 3.7 Å³; the perfect host's N -2.48 e and 17.0 Å³", "elastic_dipole_eV": {"HSE06": [16.0, 16.0, 24.4, 0.0, 0.0, 0.0], "DD-r²SCAN": [16.9, 16.9, 25.3, 0.0, 0.0, 0.0], "r²SCAN": [16.6, 16.6, 25.0, 0.0, 0.0, 0.0]}, "relaxation_volume_Å3": {"HSE06": 14.5, "DD-r²SCAN": 14.6, "r²SCAN": 15.1}, "relaxation_volume_with_the_Fermi_level_at_the_conduction_band_Å3": {"HSE06": 28.5, "DD-r²SCAN": 28.6, "r²SCAN": 28.6}, "slopes_of_the_formation_energy": {"meV_per_%_of_biaxial_strain": {"(0 0 1)": {"HSE06": -179, "DD-r²SCAN": -194, "r²SCAN": -194}}, "meV_per_%_of_strain_under_uniaxial_stress": {"[1 0 0], [1 1 0], [0 1 0]": {"HSE06": -64, "DD-r²SCAN": -69, "r²SCAN": -69}}}}, {"charge": 1, "net_spin_μB": 1, "structure_in_HSE06": {"point_group_within_0.04_Å": "m", "in_words": "One Ti has 3 N at 1.91 to 1.99 Å, 1 S at 2.36 Å, 1 N at 2.37 Å and 3 Al at 2.72 to 2.76 Å, and lies 0.58 Å from a site of Al, which in the perfect crystal has 4 neighbours at a mean 1.89 Å. One S has 3 Al at 2.21 Å and 1 Ti at 2.36 Å, and lies on a site of N, which in the perfect crystal has 4 neighbours at a mean 1.89 Å. The largest moments, in μB, are 0.78 on Ti.", "nearest_atoms_Å": ["Ti 0.03 -0.02 -1.18", "S -0.03 0.02 1.18", "N 1.68 -0.97 -1.28", "N -0.04 1.97 -1.27", "N -1.73 -0.95 -1.27", "Al 1.76 -1.01 1.98", "Al -0.03 2.08 1.97", "Al -1.82 -1.01 1.97", "N -0.03 0.02 -3.55", "Al 1.62 -0.93 -3.18", "Al -0.03 1.91 -3.15", "Al -1.67 -0.93 -3.15"]}, "Bader_charges_and_volumes_in_HSE06": "Ti +1.81 e and 8.7 Å³; S -1.62 e and 22.6 Å³", "elastic_dipole_eV": {"HSE06": [20.9, 20.1, 21.5, 0.2, -0.3, -0.7], "DD-r²SCAN": [22.2, 21.3, 22.4, 0.2, -0.3, -0.8], "r²SCAN": [21.4, 19.5, 21.7, 0.4, 0.0, 0.0]}, "relaxation_volume_Å3": {"HSE06": 15.8, "DD-r²SCAN": 16.0, "r²SCAN": 16.0}, "relaxation_volume_with_the_Fermi_level_at_the_conduction_band_Å3": {"HSE06": 22.8, "DD-r²SCAN": 23.0, "r²SCAN": 22.8}, "slopes_of_the_formation_energy": {"meV_per_%_of_biaxial_strain": {"(0 0 1)": {"HSE06": -286, "DD-r²SCAN": -308, "r²SCAN": -290}}, "meV_per_%_of_strain_under_uniaxial_stress": {"[1 0 0]": {"HSE06": -107, "DD-r²SCAN": -115, "r²SCAN": -116}, "[1 1 0]": {"HSE06": -91, "DD-r²SCAN": -98, "r²SCAN": -97}, "[0 1 0]": {"HSE06": -107, "DD-r²SCAN": -115, "r²SCAN": -97}}}}, {"charge": 0, "net_spin_μB": 2, "structure_in_HSE06": {"point_group_within_0.04_Å": "3m", "in_words": "One Ti has 3 N at 2.04 Å, 1 S at 2.35 Å, 1 N at 2.42 Å and 3 Al at 2.71 Å, and lies 0.58 Å from a site of Al, which in the perfect crystal has 4 neighbours at a mean 1.89 Å. One S has 3 Al at 2.20 Å and 1 Ti at 2.35 Å, and lies on a site of N, which in the perfect crystal has 4 neighbours at a mean 1.89 Å. The largest moments, in μB, are 1.37 on Ti.", "nearest_atoms_Å": ["Ti 0.00 0.00 -1.17", "S 0.00 0.00 1.17", "N 0.00 -2.04 -1.28", "N 1.76 1.02 -1.28", "N -1.76 1.02 -1.28", "Al 0.00 -2.05 1.97", "Al -1.77 1.02 1.97", "Al 1.77 1.02 1.97", "N 0.00 0.00 -3.59", "Al 0.00 -1.88 -3.13", "Al 1.63 0.94 -3.13", "Al -1.63 0.94 -3.13"]}, "Bader_charges_and_volumes_in_HSE06": "Ti +1.48 e and 9.8 Å³; S -1.70 e and 22.8 Å³", "elastic_dipole_eV": {"HSE06": [24.9, 24.9, 19.0, 0.0, 0.0, 0.0], "DD-r²SCAN": [26.7, 26.7, 19.8, 0.0, 0.0, 0.0], "r²SCAN": [24.6, 24.6, 19.0, 0.0, 0.0, 0.0]}, "relaxation_volume_Å3": {"HSE06": 17.2, "DD-r²SCAN": 17.5, "r²SCAN": 17.2}, "slopes_of_the_formation_energy": {"meV_per_%_of_biaxial_strain": {"(0 0 1)": {"HSE06": -389, "DD-r²SCAN": -421, "r²SCAN": -388}}, "meV_per_%_of_strain_under_uniaxial_stress": {"[1 0 0], [1 1 0], [0 1 0]": {"HSE06": -138, "DD-r²SCAN": -150, "r²SCAN": -138}}}}], "levels": [{"transition": "(+2/+1)", "above_the_valence_band_eV": {"HSE06": 2.56, "DD-r²SCAN": 2.96, "r²SCAN": 2.21}, "growth_of_its_distance_from_the_valence_band_meV_per_GPa": {"HSE06": 8, "DD-r²SCAN": 9, "r²SCAN": 6}, "growth_of_its_distance_from_the_conduction_band_meV_per_GPa": {"HSE06": 36, "DD-r²SCAN": 35, "r²SCAN": 36}}, {"transition": "(+1/0)", "above_the_valence_band_eV": {"HSE06": 4.01, "DD-r²SCAN": 4.5, "r²SCAN": 3.47}, "growth_of_its_distance_from_the_valence_band_meV_per_GPa": {"HSE06": 9, "DD-r²SCAN": 10, "r²SCAN": 7}, "growth_of_its_distance_from_the_conduction_band_meV_per_GPa": {"HSE06": 35, "DD-r²SCAN": 34, "r²SCAN": 35}}], "agreement_of_the_methods": "Each of the defect's volumes and slopes has 3 methods. Of the 17 that aren't close to zero, they agree on every sign, and their range is a median 8% of the largest size. They agree on the order of the charges' volumes.", "series_in_HSE06": {"hydrostatic_pressure": {"volume_change_%": [-1.5, 0.0, 1.5], "pressure_GPa": [3.27, 0.0, -3.08], "band_gap_eV": [5.761, 5.623, 5.485], "charge_+2": {"change_in_formation_energy_meV": [291, 0, -281], "the_same_at_the_conduction_band_meV": [568, 0, -557], "mean_distance_from_Ti_to_its_3_nearest_N_Å": [1.88, 1.886, 1.893], "mean_distance_from_S_to_its_3_nearest_Al_Å": [2.218, 2.229, 2.239]}, "charge_+1": {"change_in_formation_energy_meV": [317, 0, -308], "the_same_at_the_conduction_band_meV": [456, 0, -446], "mean_distance_from_Ti_to_its_3_nearest_N_Å": [1.957, 1.965, 1.973], "mean_distance_from_S_to_its_3_nearest_Al_Å": [2.201, 2.212, 2.222]}, "charge_0": {"change_in_formation_energy_meV": [344, 0, -336], "mean_distance_from_Ti_to_its_3_nearest_N_Å": [2.028, 2.038, 2.047], "mean_distance_from_S_to_its_3_nearest_Al_Å": [2.186, 2.196, 2.206]}, "(+2/+1)_above_the_valence_band_eV": [2.589, 2.563, 2.536], "(+1/0)_above_the_valence_band_eV": [4.04, 4.012, 3.984]}, "biaxial_strain_on_(0 0 1)": {"strain_%": [-2.0, -1.0, 0.0, 1.0, 2.0], "stress_GPa": [-10.51, -5.05, 0.0, 4.65, 8.92], "volume_change_per_unit_strain": 1.42, "band_gap_eV": [6.014, 5.84, 5.623, 5.405, 5.189], "rise_of_the_valence_top_beyond_its_mean_slope_meV": [28, -2, 0, -4, -15], "charge_+2": {"change_in_formation_energy_meV": [422, 176, 0, -182, -371], "the_same_at_the_conduction_band_meV": [1205, 611, 0, -617, -1238], "mean_distance_from_Ti_to_its_3_nearest_N_Å": [1.864, 1.875, 1.886, 1.898, 1.91], "mean_distance_from_S_to_its_3_nearest_Al_Å": [2.208, 2.218, 2.229, 2.24, 2.251]}, "charge_+1": {"change_in_formation_energy_meV": [609, 286, 0, -286, -570], "the_same_at_the_conduction_band_meV": [1001, 503, 0, -503, -1004], "mean_distance_from_Ti_to_its_3_nearest_N_Å": [1.937, 1.951, 1.965, 1.979, 1.994], "mean_distance_from_S_to_its_3_nearest_Al_Å": [2.19, 2.201, 2.212, 2.223, 2.235]}, "charge_0": {"change_in_formation_energy_meV": [780, 390, 0, -387, -770], "mean_distance_from_Ti_to_its_3_nearest_N_Å": [2.004, 2.02, 2.038, 2.055, 2.073], "mean_distance_from_S_to_its_3_nearest_Al_Å": [2.176, 2.186, 2.196, 2.207, 2.218]}, "(+2/+1)_above_the_valence_band_eV": [2.75, 2.672, 2.563, 2.459, 2.363], "(+1/0)_above_the_valence_band_eV": [4.183, 4.117, 4.012, 3.911, 3.813]}, "uniaxial_stress_along_[1 0 0]_unless_another_is_named": {"strain_%": [-1.0, 0.0, 1.0], "stress_GPa": [-3.53, 0.0, 3.35], "volume_change_per_unit_strain": 0.51, "band_gap_eV": [5.698, 5.623, 5.544], "charge_+2": {"change_in_formation_energy_meV": [61, 0, -66], "the_same_at_the_conduction_band_meV": [211, 0, -224], "mean_distance_from_Ti_to_its_3_nearest_N_Å": [1.883, 1.886, 1.891], "mean_distance_from_S_to_its_3_nearest_Al_Å": [2.225, 2.229, 2.233]}, "charge_+1": {"direction": ["[1 1 0]", null, "[1 0 0]"], "change_in_formation_energy_meV": [87, 0, -115], "the_same_at_the_conduction_band_meV": [163, 0, -193], "mean_distance_from_Ti_to_its_3_nearest_N_Å": [1.96, 1.965, 1.969], "mean_distance_from_S_to_its_3_nearest_Al_Å": [2.208, 2.212, 2.216]}, "charge_0": {"change_in_formation_energy_meV": [135, 0, -141], "mean_distance_from_Ti_to_its_3_nearest_N_Å": [2.032, 2.038, 2.044], "mean_distance_from_S_to_its_3_nearest_Al_Å": [2.193, 2.196, 2.2]}, "(+2/+1)_above_the_valence_band_eV": [2.589, 2.563, 2.514], "(+1/0)_above_the_valence_band_eV": [4.06, 4.012, 3.986]}}, "run_times": ["HSE06 relaxation and search for lower states of the perfect supercell, in the DFT code (300 atoms): 30 s on one H100.", "HSE06 relaxation and search for lower states, in the DFT code, 3 runs (300 atoms): 35 to 52 s each on one H100.", "HSE06 relaxations and searches for lower states under strain of the perfect supercell, in the DFT code, 4 runs (300 atoms): 50 to 97 s each on one H200.", "HSE06 relaxations and searches for lower states under strain, in the DFT code, 3 runs (300 atoms): 227 to 300 s each on one H100.", "DD-r²SCAN relaxation and search for lower states of the perfect supercell, in the DFT code (300 atoms): 43 s on one H200.", "DD-r²SCAN relaxation and search for lower states, in the DFT code, 3 runs (300 atoms): 48 to 68 s each on one H100.", "r²SCAN relaxation and search for lower states of the perfect supercell, in the DFT code (300 atoms): 66 s on 16 vCPUs (AMD EPYC).", "r²SCAN relaxation and search for lower states, in the DFT code, 3 runs (300 atoms): 164 to 708 s each on 16 vCPUs (AMD EPYC 9755, Intel Xeon 6975P-C)."]}